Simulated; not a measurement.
{"formula": "CsLi4NbO5", "space_group": "P-1", "property": "effective masses", "method": {"name": "r²SCAN without spin–orbit coupling or phonons, as the bare bands' conductivity masses, averaged over each edge's carriers at 300 K", "program": "The DFT code and BoltzTraP2 26.3.1", "known_error": "We have no test on bands as narrow as its holes', whose masses depend strongly on the functional, and whose real carriers often hop as small polarons, while in our tests the electrons' masses of 12 semiconductors were 8% off HSE06's."}, "notes": ["A carrier's mass is the harmonic mean over directions.", "The distance to the next band is the least at one k-point, among the states within 0.1 eV of the edge.", "Values are capped at 50 mₑ. A heavier mass is only rough, and the interpolation's noise can make it far too light.", "The remaining notes are on the crystal's structure and ground state.", "In a wide-gap oxide of Ti, V, Nb, Ta, Mo or W, the gap in r²SCAN is typically 0 to 15% below the measured edge of absorption, by our tests."], "values": {"electron_mass_mₑ": 2.6, "electron_masses_by_direction_mₑ": {"at 13° from the normal to the ac plane": 1.4, "at 4° from a": 2.5, "at 2° from the normal to the ab plane": 25}, "electron_density_of_states_mass_mₑ": 4.0, "effective_density_of_conduction_states_at_300_K_per_cm3": 2e+20, "conduction_bottom_at": "Γ", "distance_to_the_next_conduction_band_eV": 0.28, "hole_mass_mₑ": 3.8, "hole_masses_by_direction_mₑ": {"at 2° from a": 1.4, "at 10° from the normal to the ac plane": 18, "at 2° from the normal to the ab plane": "over 50"}, "hole_density_of_states_mass_mₑ": 7.5, "effective_density_of_valence_states_at_300_K_per_cm3": 5.2e+20, "valence_top_at": "Γ", "distance_to_the_next_valence_band_eV": 0.05}, "structure": {"cell": {"a": 5.878, "b": 5.906, "c": 9.391, "alpha": 95.58, "beta": 99.65, "gamma": 119.73}, "sites": [["Cs", "2i", 0.1168, 0.2809, 0.3999], ["Li", "2i", 0.1041, 0.9089, 0.0736], ["Li", "2i", 0.1645, 0.5173, 0.1102], ["Li", "2i", 0.3993, 0.0796, 0.9105], ["Li", "2i", 0.4128, 0.9227, 0.316], ["Nb", "2i", 0.3368, 0.5107, 0.8271], ["O", "2i", 0.0449, 0.7412, 0.2462], ["O", "2i", 0.2405, 0.7312, 0.9586], ["O", "2i", 0.2813, 0.2729, 0.0242], ["O", "2i", 0.4073, 0.7202, 0.6866], ["O", "2i", 0.4486, 0.2741, 0.7501]], "relaxed_in": "r²SCAN", "starting_structure": "a guess, made by putting other elements into another crystal's structure, and relaxing or resizing it with learned potentials"}, "ground_state": {"method": "r²SCAN", "program": "dft", "energy_above_hull_meV_per_atom": 0, "magnetic_order": "none"}, "notes_on_the_results": {"notes": ["Holes, whose edge lies at Γ: 1.38 mₑ at 2° from a, 17.5 at 10° from the normal to the ac plane and 560 at 2° from the normal to the ab plane, with a harmonic mean of 3.82. Their density-of-states mass, with all bands and valleys, is 7.50 mₑ. At the edge's own wavevector, the next band lies 0.09 eV lower. Among the states within 0.1 eV of the edge, that vertical distance falls to about 0.05 eV."]}, "run_times": {"this_property": ["r²SCAN single point with band energies, 5 runs (22 atoms, 40 k-points): from 9 s (bands at 293 k-points) to 37 s (bands at 320 k-points) on 16 vCPUs, summing to 93 s.", "r²SCAN single point with band energies (22 atoms, 40 k-points, bands at 2 k-points): 14 s on 4 vCPUs (Intel Xeon).", "BoltzTraP2, band interpolation and Boltzmann transport (22 atoms, 8 bands, 625 irreducible k-points): 13 s on 4 vCPUs (AMD EPYC).", "Together these used 27 vCPU-minutes."]}}